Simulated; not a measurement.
{"reaction": "MoI4 + H → MoI3 + HI", "what": "Abstraction in the gas: H takes I from Mo.", "about": "One reaction of two uncharged molecules in the gas. The first is a precursor for atomic layer or chemical vapour deposition, a fragment of one or the product of its earlier exchanges, and the other a co-reactant, etchant, by-product or radical that it may meet. Such reactions run where doses overlap, and are only analogues of those on a surface. The reaction was listed by rule, so the same pair may react faster in another way, and its molecules may never have been made. Each is taken as a monomer, though some, such as BH3 and many of Al's, dimerise. Formulas show which atoms are joined, and no multiple bonds.", "method": {"program": "PySCF 2.15.1, in Gaussian basis sets with density fitting. Elements beyond Kr have scalar-relativistic core potentials, and lighter ones no relativity.", "search": "The learned potential OrbMol-v2 searched each molecule's shapes, conformers and spins. It sought the path from random guesses with the bonds half made, and by drawing the free molecules together, and followed each saddle down on both sides. Isomers of one complex are taken to interconvert freely.", "structures": "The lowest few forms of each molecule and the lowest path's saddles were relaxed in ωB97X-D3(BJ), in def2-TZVP with def2-SVP on C and H. So were that path's intermediates, and the reactants' complex and the deepest one where the potential binds them by over 34 kJ/mol, in one whole spin. That functional also gave the harmonic vibrations (by finite differences), the dipoles, the Mayer bond orders and the Hirshfeld charges, whose free atoms are spherical, spin-restricted Hartree–Fock ones.", "energies": "Single points on those structures in def2-TZVPD, with no counterpoise correction. ωB97M-V is the main method, and each molecule has the spin that is lowest in it. Open shells are unrestricted, and so is a singlet saddle, pair's complex or molecule with a partly filled d shell, where ωB97X-D3(BJ) finds that lower. Those states were tested for stability only in that functional, from which the others start. The d⁰ molecules of Cr, Ru and Os were tested too, unless a doubt says otherwise, but are taken as open shells only where all four functionals prefer that by 8 kJ/mol or more, since exact exchange favours it. Other singlet molecules are restricted and untested. r²SCAN has no exact exchange, and usually puts barriers too low. Spin–orbit coupling is left out, but for the levels of free O, OH and halogen atoms, which are from separate first-order PBE0 runs in our DFT code.", "CCSD(T)": "On restricted Hartree–Fock orbitals with a frozen core, in def2-TZVPP, plus MP2's change on going to def2-QZVPP. It isn't extrapolated to a complete basis. Transition metals' outer s and p shells, and the d shells of Ga to Br and In to I, are correlated in these valence bases with no counterpoise correction, which overbinds their saddles and complexes (by up to 26 kJ/mol, or 39%, in a few tests in MP2).", "thermal_terms": "Ideal gases at 1 bar, of rigid rotors with unscaled harmonic vibrations, each in one conformer. The entropy of modes under about 100 cm⁻¹ is damped by Grimme's formula. All the methods share these terms.", "rates": "Transition-state theory from the free reactants over each saddle, with Eckart's tunnelling. That is in series with their meeting, as hard spheres 5 Å across, and with the products' parting, by detailed balance with such a meeting (or for a single product, with its falling apart at kT/h). They're forward rates, in the limit of high pressure, with any complex in a steady state. An error of 10 kJ/mol changes one eightfold at 300 °C. The shared entropies' error can be tenfold too, and isn't in the spread."}, "known_errors": ["Against measurements on small molecules, ωB97M-V missed three of our five marks. Its reaction enthalpies are off by 7 kJ/mol on average (8%) in 27 cases with no transition metal, which passed, and by 20 (24%) in 14 with one, which missed. Its 16 rates of abstraction are off threefold on average, which passed. Its 12 other rates are off twentyfold, and their changes between like cases by 106%, which missed. The worst are its only two of transition metals: Ti(NMe2)4 with NH3 is ten million times too slow, for no known reason, and Fe(CO)4 with H2, which changes spin, 20,000 times too fast. Its 20 activation energies are off by 7 kJ/mol (42%), which missed. In that order CCSD(T), which lacks that Ti case, is off by 6%, 16%, elevenfold, eightfold and 21%. Four more cases have no calculated rate. Nearly all the rates are of silanes and germanes, and none is of Mo, W, Ru, Rh or Ir, nor of an exchange between centres, a silylation, an addition to an oxo or a transfer of O.", "In 47 random cases with a rate, most of them small, a separate search from other random starts gave one over ten times higher in 1 (2%), by 300,000 times, and over ten times lower in 2.", "DFT refines only the potential's lowest saddle for a stage, unless that fails. "], "molecules": {"MoI4": {"spin": "triplet", "other_spins_over_it_kJ_mol": {"singlet, as one determinant that mixes spins (⟨S²⟩ is 1.01 in ωB97M-V), so the pure spin's gap can be twice this": {"ωB97M-V": 33.4, "PW6B95-D3(BJ)": 30.6, "PBE0-D3(BJ)": 33.5, "r²SCAN-D4": 39.8}}, "reacting_bonds": ["Mo–I 2.53 Å, order 1.28"], "charges_e": ["Mo +0.34"], "dipole_D": 0.0, "symmetry_number": 12}, "H": {"spin": "doublet", "dipole_D": 0.0, "symmetry_number": 1}, "MoI3": {"spin": "quartet", "charges_e": ["Mo +0.35"], "dipole_D": 0.0, "symmetry_number": 6}, "HI": {"spin": "singlet", "reacting_bonds": ["H–I 1.61 Å, order 0.99"], "dipole_D": 0.51, "symmetry_number": 1}}, "reaction_enthalpy_at_298_K_kJ_mol": {"ωB97M-V": -97.2, "PW6B95-D3(BJ)": -64.2, "PBE0-D3(BJ)": -65.2, "r²SCAN-D4": -58.6, "CCSD(T)": -75.0, "range": "38.6 kJ/mol, 54% of their mean size", "signs": "agree"}, "of_which_zero_point_kJ_mol": 11.9, "reaction_entropy_at_298_K_J_mol_K": 57.6, "ωB97M-V_reaction_free_energy_at_1_bar_kJ_mol": {"100 °C": -119.2, "200 °C": -125.4, "300 °C": -131.5, "400 °C": -137.4}, "paths": [{"whole_spin": "quartet", "tries": 268, "path": "The lowest found. A lower one may exist.", "stages": [{"saddle_between": "the reactants' complex and the products' complex, by descents in DFT", "imaginary_mode_cm-1": "127i", "enthalpy_over_the_free_reactants_at_298_K_kJ_mol": {"ωB97M-V": -68.2, "PW6B95-D3(BJ)": -61.2, "PBE0-D3(BJ)": -61.1, "r²SCAN-D4": -58.5, "CCSD(T)": -62.1, "range": "9.7 kJ/mol, 16% of their mean size", "signs": "agree"}, "of_which_zero_point_kJ_mol": 12.0, "entropy_at_298_K_J_mol_K": -79.4, "parting": ["Mo–I 2.74 Å, order 0.77"], "forming": ["H–I 1.82 Å, order 0.51"], "other_bonds_between_the_two": ["Mo–H 1.84 Å, order 0.42"], "charge_on_the_first_reactants_atoms_e": -0.02, "spin_on_them": 2.93, "structure_Å": "Mo 0.00 0.00 0.00; I 2.70 -0.37 -0.16; I -0.41 -1.22 2.21; I -0.44 -1.48 -2.05; I -1.43 2.08 0.46; H 1.55 0.85 0.51"}], "lowest_complexes_found": [{"what": "the products' complex", "enthalpy_over_the_free_reactants_at_298_K_kJ_mol": {"ωB97M-V": -119.7, "PW6B95-D3(BJ)": -92.3, "PBE0-D3(BJ)": -92.4, "r²SCAN-D4": -76.6, "range": "43.1 kJ/mol, 45% of their mean size", "signs": "agree"}, "entropy_at_298_K_J_mol_K": -66.7, "parting": ["Mo–I 2.80 Å, order 0.52"], "forming": ["H–I 1.62 Å, order 0.95"], "charge_on_the_first_reactants_atoms_e": -0.08, "spin_on_them": 3.0}]}], "rates": {"°C": [100, 200, 300, 400], "log10_rate_constant_cm3_per_molecule_and_s": {"ωB97M-V": [-8.7, -8.6, -8.6, -8.5], "PW6B95-D3(BJ)": [-8.7, -8.6, -8.6, -8.5], "PBE0-D3(BJ)": [-8.7, -8.6, -8.6, -8.5], "r²SCAN-D4": [-8.7, -8.6, -8.6, -8.5], "CCSD(T)": [-8.7, -8.6, -8.6, -8.5], "range": [0.0, 0.0, 0.0, 0.0]}, "ωB97M-V_log10_chance_per_collision": [0.0, 0.0, 0.0, 0.0], "ωB97M-V_limited_at_300_°C_by": "the reactants' meeting, so this is only a ceiling, and the need to line up can make the real rate far lower", "ωB97M-V_tunnelling_factor_at_the_highest_saddle": [1.0, 1.0, 1.0, 1.0]}, "doubts": ["Some of these results are doubtful; see the notes after them."], "notes_on_the_results": {"doubts": ["DFT didn't confirm the potential's lowest saddle for a stage of the quartet path, so the one given is from its next, which was up to 39 kJ/mol higher.", "Its highest saddle lies below the free reactants in electronic energy, where transition-state theory overstates the rate. No barrier was sought on the way into the complex before it."]}, "run_times": ["search over shapes, conformers and spins, with the learned potential OrbMol-v2, 3 runs (2 to 5 atoms): 7 to 13 s each on 4 vCPUs (AMD EPYC, Intel Xeon).", "ωB97X-D3(BJ) relaxations and vibrations, and single points in four functionals, in PySCF, 2 runs (4 to 5 atoms): 1,484 to 7,653 s each on 16 vCPUs (AMD EPYC).", "ωB97X-D3(BJ) relaxations and vibrations, and single points in four functionals, in PySCF, 2 runs (1 to 2 atoms): 3 to 11 s each on 4 vCPUs (AMD EPYC).", "search for a reaction's path, with the learned potential OrbMol-v2, 2 runs (6 atoms): 123 to 165 s each on 16 vCPUs (AMD EPYC).", "ωB97X-D3(BJ) saddle search and vibrations, and single points in four functionals, in PySCF (6 atoms): 11,268 s on 8 vCPUs (AMD EPYC).", "ωB97X-D3(BJ) relaxation of a complex, its vibrations, and single points in four functionals, in PySCF, 2 runs (6 atoms): 1,014 to 1,688 s each on 8 vCPUs (AMD EPYC).", "CCSD(T) in a triple-zeta basis, and MP2 in that and a quadruple-zeta one, in PySCF, 2 runs (5 to 6 atoms): 5,067 to 13,232 s each on 32 vCPUs (AMD EPYC, Intel Xeon).", "CCSD(T) in a triple-zeta basis, and MP2 in that and a quadruple-zeta one, in PySCF, 2 runs (1 to 2 atoms): 2 to 5 s each on 4 vCPUs (AMD EPYC).", "CCSD(T) in a triple-zeta basis, and MP2 in that and a quadruple-zeta one, in PySCF (4 atoms): 3,621 s on 16 vCPUs (Intel Xeon)."]}